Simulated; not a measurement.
{"property": "structure and energy of a dislocation's core", "host": "CdTe", "host_structure": "zinc-blende", "dislocation": "perfect 60° dislocation", "burgers_vector": "1/2⟨110⟩, 4.64 Å long", "line": "⟨110⟩", "glide_plane": "{111}", "form": "another bonding, which relaxed from the start 'glide set, with a 5/7 ring and its core atoms paired along the line' (rings as seen along the line)", "series": "The perfect 60° dislocation by host and by form, and the dislocations of CdTe.", "cell": "A periodic cell of 288 atoms, 9.3 Å long along the line, has two straight dislocations of opposite sign. Each lies 22 Å from the nearest other, and the cell was strained to cancel its mean stress, except along the line. They were begun undissociated, and the cell is too small for widely split partials. The two cores are chemically unlike, and can carry opposite charges, which shifts each one's electrostatic potential.", "method": "Plane-wave PAW DFT, at 0 K, with no vibrations or spin–orbit coupling. Every run has a cutoff of 330 eV (the middle of its fade, and below the program's default for many elements), with the DFT code's larger frozen core for Cd and Te, and Gaussian smearing of 0.01 eV. r²SCAN relaxed the structures, at its own lattice. The values in HSE06 and a dielectric-dependent r²SCAN hybrid (13.3% exact exchange, which is 1/ε∞ in r²SCAN) are single points on those. Each supercell's energy follows the DFT code's search for lower electronic states, magnetic ones included. Forces are under 0.005 eV/Å on a 1×1×2 k-mesh that is shifted by a quarter step. The final energies and bands are on Γ-centred meshes, of 1×1×6 in r²SCAN, and 1×1×4 in HSE06 and the dielectric-dependent r²SCAN hybrid.", "search": "Classical potentials, fitted to other crystals of this sort or to this one, relaxed 9527 starts from elasticity, some after heating. DFT relaxed 4 of their low or well-known forms. The learned potential PET-MAD then relaxed 480 random leaps from the lowest, and DFT relaxed 4 of its other forms. Only neutral, stoichiometric cells of this period were tried.", "definition": "Energies are for each Å of one dislocation, as the mean of the two. The excess is over the same atoms in the perfect crystal, and depends on this cell. The core's energy is that less the array's anisotropic elastic energy, such that a lone dipole of width d along x has 2 E_core + 2 K ln(d/b). So it depends on the choice of b as the core's radius. The excess volume is the cell's over the crystal's for the same atoms, at the crystal's length along the line. Forms are compared by the core's energy, with r²SCAN's elastic energies in every method.", "known_errors": "This kind of calculation missed its check against measurements. Only 4 of 11 HSE06 level depths were within a factor of 1.5 (median error 61%), and those of partials in CdTe, ZnSe and GaN, which charge each other in these cells, were 680–850% too deep. r²SCAN matched 9 of 11 imaged forms, no better than guessing, missing AlN's edge and GaN's mixed core. Two spacings in CdTe were 1% and 11% too wide. Energies and bond lengths are unchecked. For the lowest forms of 12 partials and Lomer dislocations, a cell with 1.8 times the atoms changed the core's energy by 0.005 eV/Å (2%) on average, and the array's HSE06 gap by 0.05 eV (5%). Split and metallic cores can change several times as much. In 19 random cases, twice as many leaps from another seed found a lower form twice, by up to 0.015 eV/Å (4%), and once missed the first search's, by 0.07 eV/Å (12%). In 58 tests of r²SCAN, PBEsol and RPBE on small cells, these settings gave forces within 0.5% of those at 600 eV with the default cores.", "excess_energy_eV_per_ang": {"r²SCAN": 0.556, "HSE06": 0.579, "dielectric-dependent r²SCAN hybrid": 0.584}, "in_r²SCAN": {"core_energy_eV_per_ang": 0.26, "elastic_energy_eV_per_ang": 0.296, "prefactor_K_eV_per_ang": 0.21, "excess_volume_ang3_per_ang": -0.7, "crystal": {"lattice_ang": {"a": 6.558}, "stiffness_GPa": {"C11": 52, "C12": 35, "C44": 20}}}, "forms": {"energy_over_r²SCAN's_lowest_form_eV_per_ang": {"Cd core: a bonding that the learned potential proposed; Te core: a bonding that the learned potential proposed, split or spread over 10 Å": {"r²SCAN": 0.0, "HSE06": 0.0, "dielectric-dependent r²SCAN hybrid": 0.0}, "another bonding, which relaxed from the start 'glide set, with a 5/7 ring and its core atoms paired along the line' (rings as seen along the line)": {"r²SCAN": 0.02, "HSE06": 0.019, "dielectric-dependent r²SCAN hybrid": 0.021}, "glide set, with a 5/7 ring and a single period (rings as seen along the line)": {"HSE06": 0.04, "dielectric-dependent r²SCAN hybrid": 0.04}}, "caution": "Some of these results are doubtful; see the notes after them.", "starts_that_gave_no_form_of_their_own": {"shuffle set, with a fivefold column": "The two dislocations glided towards each other.", "shuffle set, reconstructed": "The two dislocations glided towards each other."}, "notes_on_the_results": {"caution": ["The forms' two cores ended from 23 to 26 Å apart along x. The elastic term makes up for that only roughly: one 60° core of Si differed by 0.06 eV/Å (18%) between 17 and 21 Å."]}}, "Kohn_Sham_levels": {"about": "In eV above the perfect crystal's valence edge, as the potential at the atoms farthest from the cores places it, and at the mesh's k-points. They include the shifts from the array's strain. Where has_gap is false, bands overlap or are partly filled. bands has up to four filled and four empty ones that reach into the gap (in a magnetic cell each is one spin's), each as its lowest and highest level, its filling, and at its end nearest mid-gap its shares within 2.3 bonds of the Cd core and the Te core (where an even spread gives 0.13).", "r²SCAN": {"crystal's_gap": 1.17, "highest_filled_level": 0.91, "lowest_empty_level": 1.1, "has_gap": true}, "HSE06": {"crystal's_gap": 1.52, "highest_filled_level": 0.93, "lowest_empty_level": 1.43, "has_gap": true, "bands": [[-0.01, 0.13, 1.0, 0.03, 0.52], [0.02, 0.15, 1.0, 0.01, 0.42], [0.22, 0.3, 1.0, 0.0, 0.76], [0.85, 0.93, 1.0, 0.0, 0.96], [1.43, 2.02, 0.0, 0.2, 0.1]]}, "dielectric-dependent r²SCAN hybrid": {"crystal's_gap": 1.82, "highest_filled_level": 0.97, "lowest_empty_level": 1.71, "has_gap": true}}, "structure_in_r²SCAN": {"about": "z is along the line, and y normal to {111}. The atoms nearest to a core are given as element, x, y and z in Å from its middle, and Löwdin charge in e (less the cell's mean). Atoms count as bonded within 1.2 times the crystal's bond, and like ones that share no unlike neighbour within 1.22 times their covalent radii's sum and 1.4 bonds (1.5 if both lack a neighbour). A core is named after the element of most of its oddly bonded atoms.", "cell_ang": [[21.67, -22.77, -0.9], [26.34, 22.77, 0.75], [0.0, 0.0, 9.27]], "Cd core": {"period_ang": 9.27, "in_9.27_ang_of_line": {"rings_of_3_4_5_or_7_atoms": {"3": 1, "5": 4, "7": 6}, "atoms_without_their_four_usual_neighbours": {"Cd bonded to 2 Cd and 2 Te": 2, "Cd bonded to 2 Cd and 3 Te": 1, "Cd bonded to 3 Te": 1}}, "shortest_and_longest_bonds_ang": {"Cd–Te": [2.73, 3.0], "Cd–Cd": [2.8, 2.89]}, "least_and_greatest_bond_angle_deg": [58, 152], "least_and_greatest_Voronoi_volume_percent_over_the_crystal's": [-14.6, 15.1], "electron's_potential_energy_around_it_over_the_far_atoms'_eV": -0.19, "atoms": ["Cd 0.91 0.43 8.45 0.91", "Cd -1.43 0.44 0.89 0.80", "Cd -1.65 0.54 7.33 0.81", "Cd 1.72 0.52 3.70 1.02", "Te 1.93 -0.86 6.08 -1.09", "Te 2.09 -0.92 1.35 -1.10", "Te -1.82 3.12 1.70 -1.13", "Te -1.87 3.12 6.28 -1.13", "Te 1.99 3.05 8.48 -1.12", "Te -3.55 -0.87 2.20 -1.09", "Te 1.91 3.24 3.83 -1.09", "Cd 1.25 -3.70 5.59 1.07", "Cd 1.27 -3.77 0.97 1.06", "Te -3.87 -0.98 6.82 -1.09", "Cd 0.73 4.16 6.25 1.09", "Cd 0.74 4.20 1.43 1.09", "Te -1.53 -4.48 5.15 -1.06", "Te -1.52 -4.49 0.51 -1.07", "Cd 4.77 0.09 5.97 1.06", "Cd -3.06 -3.69 2.76 1.07", "Cd -3.08 -3.74 7.41 1.07", "Cd 4.88 0.12 1.23 1.07", "Cd -5.08 0.15 4.42 1.08", "Cd -3.13 4.08 8.64 1.08", "Cd -5.16 0.02 9.19 1.06", "Cd -3.22 4.05 3.97 1.09", "Te 2.62 -4.65 7.91 -1.07", "Te 2.62 -4.67 3.30 -1.06"]}, "Te core": {"period_ang": 9.27, "in_9.27_ang_of_line": {"rings_of_3_4_5_or_7_atoms": {"5": 2, "7": 2}, "atoms_without_their_four_usual_neighbours": {"Te bonded to 2 Cd and 1 Te": 2, "Te bonded to 3 Cd": 2}}, "shortest_and_longest_bonds_ang": {"Cd–Te": [2.75, 3.01], "Te–Te": [2.83, 2.83]}, "least_and_greatest_bond_angle_deg": [87, 134], "least_and_greatest_Voronoi_volume_percent_over_the_crystal's": [-6.3, 12.3], "electron's_potential_energy_around_it_over_the_far_atoms'_eV": 0.21, "atoms": ["Te -0.75 -0.50 7.97 -0.97", "Te 1.46 -0.47 1.53 -0.49", "Te 1.67 -0.51 4.35 -0.54", "Te -1.87 -0.56 3.36 -1.11", "Cd -2.14 0.56 0.86 1.07", "Cd -2.15 0.60 5.84 1.07", "Te -1.10 3.31 1.32 -1.06", "Te -1.11 3.34 5.97 -1.06", "Cd -1.71 -3.13 7.85 1.08", "Cd 1.96 -3.19 0.80 1.07", "Cd 1.99 -3.22 5.11 1.07", "Cd -1.92 -3.30 3.22 1.09", "Cd 3.86 0.46 0.29 1.04", "Cd 4.23 0.50 4.65 1.06", "Te -0.59 -4.27 5.50 -1.10", "Te -0.62 -4.30 0.91 -1.10", "Cd 1.74 4.07 6.25 1.06", "Cd 1.74 4.10 1.63 1.06", "Te 3.24 3.20 8.66 -1.06", "Te 3.32 3.28 4.01 -1.08", "Cd -2.44 4.30 3.61 1.07", "Cd -2.44 4.33 8.28 1.07", "Te -5.02 -0.29 5.86 -1.05", "Te -5.03 -0.30 0.98 -1.04", "Te 3.16 -4.02 7.60 -1.07", "Te 5.31 -0.32 7.17 -1.06"]}}, "run_times": ["r²SCAN relaxations of a clean dipole's atoms and cell, in the DFT code, 4 runs (288 atoms): 56 to 94 s each on one H100.", "r²SCAN single point of a clean dipole, with a search for lower electronic states, in the DFT code (288 atoms): 39 s on one H100.", "HSE06 single point of a clean dipole, with a search for lower electronic states, in the DFT code (288 atoms): 72 s on one H200.", "dielectric-dependent r²SCAN hybrid single point of a clean dipole, with a search for lower electronic states, in the DFT code (288 atoms): 87 s on one H200.", "r²SCAN relaxations of a clean dipole's atoms and cell, in the DFT code, 4 runs (288 atoms): 61 to 107 s each on one H200.", "a search for other forms of the cores, with the learned potential PET-MAD, 3 runs (288 atoms): 412 to 705 s each on 16 vCPUs (AMD EPYC, Intel Xeon).", "r²SCAN single point of the perfect supercell, with a search for lower electronic states, in the DFT code (288 atoms): 30 s on one H200.", "HSE06 single point of the perfect supercell, with a search for lower electronic states, in the DFT code (288 atoms): 41 s on one H200.", "dielectric-dependent r²SCAN hybrid single point of the perfect supercell, with a search for lower electronic states, in the DFT code (288 atoms): 60 s on one H200."]}